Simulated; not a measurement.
{"material": "F-43m GaP(110) on Pmc2₁ ScAlN₂(110) [wurtzite (10-10)]", "family": "junctions of semiconductors and insulators", "design": {"substrate": "ScAlN2", "film": "GaP", "fit": 1}, "method": "One abrupt interface between two stoichiometric slabs in vacuum, at 0 K, with the film strained to the substrate. Indices are on the axes of each space group's standard setting. Each crystal was relaxed beforehand in r²SCAN+rVV10 in VASP. The learned potential PET-MAD ranked its faces and endings, and with D3 chose the arrangement, and but for magnetic metals and some other magnets set the film's thinning and inner displacements and each slab's far face, which DFT holds as they are. r²SCAN+rVV10 in our DFT code (PAW, 480 eV, dipole correction) relaxed up to 6 Å on each side of the interface, and the same atoms of each slab alone, for up to three pairs of endings. The values are those of the pair with the highest work of separation less the cost of its two cuts, which is the potential's less what the bare slabs gain in DFT. Band edges are those of the unstrained bulk crystals in HSE06, plus any spin–orbit shift from r²SCAN in VASP, lined up by the atoms' potentials in each slab's middle, and followed to the interface along any field there.", "check_against_measurements": {"summary": "The valence offsets were compared with published measurements on 103 pairs, whatever face was measured, and the conduction offsets on 40, many of them derived from measured gaps. They were 0.91 and 0.93 eV off (root mean square). Half of the valence offsets were within 0.38 eV, but 19 missed by over 1 eV, and the worst by 3.9 eV. Sorted afterwards, those with a face that is said to be made neutral by a partly filled plane, or with a warning of a field, did no better than predicting no change, and those with a gap of over 6 eV were about 1.2 eV off. The work and the dipole are unchecked. About a fifth of the library was added after this comparison: most of its magnets, ordered alloys and semimetals, every crystal of over 24 atoms, and those with Pr, Nd or a noble gas.", "properties": {"valence offset": {"bar": "missed, with a mean error in a change of 0.92 eV, against a bar of 0.35 and 1.76 for predicting no change", "least_change_taken_as_resolved": "0.95 eV"}, "conduction offset": {"bar": "missed, with a mean error in a change of 0.70 eV, against a bar of 0.35 and 1.42 for predicting no change", "least_change_taken_as_resolved": "0.95 eV"}}}, "known_limit": "Our DFT code often warns that a k-mesh, which is shifted off Γ, lacks the crystal's symmetry. For 107 bulk crystals with that warning, the HSE06 gaps were within 0.1 eV of VASP's. Its effect on the slabs is untested.", "warnings": ["ScAlN₂ is a small ordered cell, which stands for a crystal whose mixed atoms are usually disordered. Its gap and band edges may differ from a random one's by a few tenths of an eV.", "Nothing tests how far the two crystals would react in time, or whether this interface could be grown. Other faces, endings or oxygen contents can give very different values."], "caution": "Some of these results are doubtful; see the notes after them.", "substrate": {"formula": "ScAlN2", "space_group": "Pmc2_1", "lattice_lengths_A": [3.322, 5.916, 4.934], "face": "(110)", "cells_in_the_ending": 1, "outer_planes_before_relaxing": "ScAlN₂, ScAlN₂ at 1.0 Å, ScAlN₂ at 3.0 Å", "on_the_relaxed_bare_face": "each element's outermost atom lies at a depth of 0.0 Å for Sc, 0.1 Å for N and 0.5 Å for Al", "hse06_gap_eV": 4.21, "r2scan_rvv10_gap_without_spin_orbit_coupling_eV": 3.37, "spin_orbit_coupling_included": false, "bare_ionisation_energy_eV": 5.17, "bare_electron_affinity_eV": 0.96}, "film": {"formula": "GaP", "space_group": "F-43m", "lattice_lengths_A": [5.434, 5.434, 5.434], "face": "(110)", "cells_in_the_ending": 1, "outer_planes_before_relaxing": "GaP, GaP at 1.9 Å", "on_the_relaxed_bare_face": "each element's outermost atom lies at a depth of 0.0 Å for P and 0.6 Å for Ga", "note": "The lattice lengths are the unstrained crystal's, and the bare levels the strained film's.", "hse06_gap_eV": 2.21, "r2scan_rvv10_gap_without_spin_orbit_coupling_eV": 1.79, "spin_orbit_coupling_included": true, "bare_ionisation_energy_eV": 5.83, "bare_electron_affinity_eV": 3.61}, "fit": "3 cells of GaP(110) on 2 of ScAlN₂(110), with [1-1-2] along [1-10], in 66.9 Å² and 172 atoms; the film is strained by +4.8% and +1.9% in the plane and −1.3% along its normal", "values": {"valence_offset_eV": 1.45, "conduction_offset_eV": -0.55, "work_of_separation_J_per_m2": 1.17, "shortest_distance_across_A": 1.74, "interface_dipole_eV": 2.1, "alignment": "straddling (type I), with the lower conduction edge in GaP and the higher valence edge in GaP"}, "standard_errors": {}, "definitions": {"valence_offset_eV": "The film's valence edge less the substrate's.", "conduction_offset_eV": "The film's conduction edge less the substrate's.", "work_of_separation_J_per_m2": "The energy to part the interface into two relaxed slabs, with the film still strained.", "shortest_distance_across_A": "The shortest distance between an atom of the substrate and one of the film.", "interface_dipole_eV": "How far joining raises the film's levels against the substrate's, from where a common vacuum level puts them."}, "search": ["the learned potential PET-MAD, with D3's dispersion, relaxed 32 placings, and has a work of separation of 1.29 J/m² for this one", "ScAlN₂ ends, before relaxing and in one cell of its face, in ScAlN₂, ScAlN₂ at 1.0 Å, ScAlN₂ at 3.0 Å", "GaP ends, before relaxing and in one cell of its face, in GaP, GaP at 1.9 Å", "ScAlN₂'s indices are on its ordered cell's axes, and its (110) is the (10-10) face of its parent wurtzite"], "other_endings": [], "bonding": "shortest distance across 1.74 Å (P–N, the film's atom first); contacts within 1.17 times their covalent radii and 0.7 Å of both atoms' shortest: P–N 1.5 per nm² at 1.74 Å, Ga–N 3.0 per nm² at 1.98–2.03 Å, P–Al 3.0 per nm² at 2.42–2.59 Å, P–Sc 1.5 per nm² at 2.77 Å, Ga–Sc 1.5 per nm² at 2.96 Å", "structure": {"cell_A": [[0.0, 6.784, 0.0], [-9.868, 0.0, 0.0], [0.0, 0.0, 51.2]], "symbols": "N Sc Al N N Al Sc N N Sc Al N N Al Sc N N Sc Al N N Al Sc N N Sc Al N N Al Sc N N Sc Al N N Al Sc N N Sc Al N N Al Sc N N Sc Al N N Al Sc N N Sc Al N N Al Sc N N Sc Al N N Al Sc N N Sc Al N N Al Sc N N Sc Al N N Al Sc N N Sc Al N N Al Sc N N Sc Al N N Al Sc N N Sc Al N N Al Sc N Ga P Ga P Ga P Ga P Ga P Ga P Ga P Ga P Ga P Ga P Ga P Ga P Ga P Ga P Ga P Ga P Ga P Ga P Ga P Ga P Ga P Ga P Ga P Ga P Ga P Ga P Ga P Ga P Ga P Ga P", "substrate_atoms": 112, "positions_from_the_learned_potential_A": [[-0.44, 4.73, 7.02], [-2.42, 4.68, 6.87], [-2.27, 1.22, 7.35], [-0.53, 1.12, 6.98], [-3.0, 6.41, 7.8], [-4.9, 6.36, 7.83], [-0.01, 2.88, 7.86], [-2.77, 2.9, 7.96], [-0.33, 6.38, 9.79], [-2.48, 6.29, 9.83], [-2.37, 2.87, 9.88], [-0.5, 2.75, 9.88], [-2.96, 1.3, 10.69], [-4.86, 1.21, 10.76], [-0.01, 4.52, 10.8], [-2.78, 4.48, 10.85], [-0.31, 1.23, 12.66], [-2.47, 1.18, 12.69], [-2.38, 4.5, 12.73], [-0.5, 4.39, 12.79], [-2.96, 2.95, 13.6], [-4.84, 2.85, 13.66], [-0.0, 6.16, 13.7], [-2.77, 6.12, 13.73], [-0.31, 2.85, 15.56], [-2.47, 2.81, 15.58], [-2.38, 6.12, 15.63], [-0.5, 6.02, 15.69], [-2.96, 4.58, 16.49], [-4.84, 4.47, 16.55], [-0.0, 1.0, 16.6], [-2.77, 0.96, 16.62], [-0.31, 4.48, 18.45], [-2.47, 4.44, 18.48], [-2.38, 0.96, 18.52], [-0.5, 0.86, 18.58], [-2.96, 6.2, 19.39], [-4.84, 6.1, 19.45], [-0.0, 2.63, 19.49], [-2.77, 2.59, 19.52], [-0.33, 6.1, 21.34], [-2.47, 6.07, 21.36], [-2.37, 2.59, 21.42], [-0.5, 2.52, 21.51], [-2.97, 1.05, 22.32], [-4.85, 0.96, 22.31], [-0.08, 4.3, 22.43], [-2.72, 4.21, 22.52], [-0.36, 0.86, 24.15], [-2.55, 0.83, 24.27], [-2.38, 4.17, 24.45], [-0.53, 4.21, 24.56], [-2.94, 2.58, 25.42], [-4.82, 2.63, 25.16], [-9.6, 6.03, 25.4], [-3.0, 5.75, 25.35], [-5.37, 4.73, 7.02], [-7.35, 4.68, 6.87], [-7.2, 1.22, 7.35], [-5.46, 1.12, 6.98], [-7.93, 6.41, 7.8], [-9.83, 6.36, 7.83], [-4.94, 2.88, 7.86], [-7.7, 2.9, 7.96], [-5.26, 6.38, 9.79], [-7.41, 6.29, 9.83], [-7.3, 2.87, 9.88], [-5.43, 2.75, 9.88], [-7.9, 1.3, 10.69], [-9.79, 1.21, 10.76], [-4.94, 4.52, 10.8], [-7.71, 4.48, 10.85], [-5.24, 1.23, 12.66], [-7.4, 1.18, 12.69], [-7.31, 4.5, 12.73], [-5.43, 4.39, 12.79], [-7.9, 2.95, 13.6], [-9.78, 2.85, 13.66], [-4.94, 6.16, 13.7], [-7.71, 6.12, 13.73], [-5.24, 2.85, 15.56], [-7.4, 2.81, 15.58], [-7.31, 6.12, 15.63], [-5.43, 6.02, 15.69], [-7.9, 4.58, 16.49], [-9.78, 4.47, 16.55], [-4.94, 1.0, 16.6], [-7.71, 0.96, 16.62], [-5.24, 4.48, 18.45], [-7.4, 4.44, 18.48], [-7.31, 0.96, 18.52], [-5.43, 0.86, 18.58], [-7.9, 6.2, 19.39], [-9.78, 6.1, 19.45], [-4.94, 2.63, 19.49], [-7.71, 2.59, 19.52], [-5.23, 6.11, 21.36], [-7.4, 6.07, 21.36], [-7.33, 2.61, 21.38], [-5.44, 2.51, 21.49], [-7.9, 1.07, 22.27], [-9.78, 0.93, 22.27], [-4.86, 4.27, 22.33], [-7.78, 4.21, 22.34], [-5.21, 0.99, 24.27], [-7.37, 1.05, 24.22], [-7.33, 4.27, 24.16], [-5.43, 4.15, 24.28], [-7.98, 2.83, 25.16], [-9.8, 2.5, 24.98], [-5.28, 5.9, 25.28], [-7.59, 5.93, 25.04], [-8.41, 6.76, 43.76], [-9.42, 4.72, 44.33], [-8.64, 3.67, 42.35], [-9.5, 1.44, 42.29], [-8.64, 0.27, 40.37], [-9.48, 4.81, 40.4], [-8.64, 3.68, 38.5], [-9.49, 1.43, 38.5], [-8.64, 0.29, 36.6], [-9.49, 4.82, 36.6], [-8.64, 3.68, 34.71], [-9.49, 1.43, 34.71], [-8.64, 0.29, 32.81], [-9.49, 4.82, 32.81], [-8.69, 3.7, 30.86], [-9.49, 1.43, 30.94], [-8.79, 0.23, 29.06], [-9.41, 4.74, 28.75], [-8.14, 3.18, 27.08], [-9.8, 1.38, 27.23], [-5.12, 2.24, 43.76], [-6.13, 0.19, 44.33], [-5.35, 5.93, 42.35], [-6.21, 3.7, 42.29], [-5.35, 2.54, 40.37], [-6.19, 0.28, 40.4], [-5.35, 5.94, 38.5], [-6.2, 3.69, 38.5], [-5.35, 2.55, 36.6], [-6.2, 0.3, 36.6], [-5.35, 5.94, 34.71], [-6.2, 3.69, 34.71], [-5.35, 2.55, 32.81], [-6.2, 0.3, 32.81], [-5.35, 5.92, 30.97], [-6.26, 3.72, 30.99], [-5.28, 2.51, 29.28], [-6.34, 0.37, 29.13], [-5.08, 5.63, 28.03], [-5.83, 3.54, 27.3], [-1.83, 4.5, 43.76], [-2.84, 2.46, 44.33], [-2.06, 1.41, 42.35], [-2.92, 5.96, 42.29], [-2.06, 4.8, 40.37], [-2.9, 2.55, 40.4], [-2.06, 1.42, 38.5], [-2.91, 5.96, 38.5], [-2.06, 4.81, 36.6], [-2.91, 2.56, 36.6], [-2.06, 1.42, 34.71], [-2.91, 5.96, 34.71], [-2.06, 4.81, 32.81], [-2.91, 2.56, 32.81], [-2.02, 1.42, 30.96], [-2.89, 5.98, 30.83], [-1.98, 4.85, 28.91], [-2.92, 2.66, 29.16], [-2.31, 1.78, 27.14], [-2.98, 6.16, 27.02]], "relaxed_positions_A": [[-0.44, 4.73, 7.02], [-2.42, 4.68, 6.87], [-2.27, 1.22, 7.35], [-0.53, 1.12, 6.98], [-3.0, 6.41, 7.8], [-4.9, 6.36, 7.83], [-0.01, 2.88, 7.86], [-2.77, 2.9, 7.96], [-0.33, 6.38, 9.79], [-2.48, 6.29, 9.83], [-2.37, 2.87, 9.88], [-0.5, 2.75, 9.88], [-2.96, 1.3, 10.69], [-4.86, 1.21, 10.76], [-0.01, 4.52, 10.8], [-2.78, 4.48, 10.85], [-0.31, 1.23, 12.66], [-2.47, 1.18, 12.69], [-2.38, 4.5, 12.73], [-0.5, 4.39, 12.79], [-2.96, 2.95, 13.6], [-4.84, 2.85, 13.66], [-0.0, 6.16, 13.7], [-2.77, 6.12, 13.73], [-0.31, 2.85, 15.56], [-2.47, 2.81, 15.58], [-2.38, 6.12, 15.63], [-0.5, 6.02, 15.69], [-2.96, 4.58, 16.49], [-4.84, 4.47, 16.55], [-0.0, 1.0, 16.6], [-2.77, 0.96, 16.62], [-0.31, 4.48, 18.45], [-2.47, 4.44, 18.48], [-2.38, 0.96, 18.52], [-0.5, 0.86, 18.58], [-2.96, 6.2, 19.39], [-4.84, 6.1, 19.45], [-0.0, 2.63, 19.49], [-2.77, 2.59, 19.52], [-0.33, 6.1, 21.34], [-2.49, 6.07, 21.38], [-2.36, 2.58, 21.4], [-0.48, 2.51, 21.48], [-2.98, 1.06, 22.27], [-4.86, 0.97, 22.34], [-0.05, 4.29, 22.43], [-2.74, 4.17, 22.41], [-0.36, 0.9, 24.15], [-2.56, 0.92, 24.25], [-2.38, 4.17, 24.33], [-0.52, 4.21, 24.49], [-2.92, 2.68, 25.41], [-4.82, 2.65, 25.22], [-9.64, 6.04, 25.42], [-3.09, 5.8, 24.88], [-5.37, 4.73, 7.02], [-7.35, 4.68, 6.87], [-7.2, 1.22, 7.35], [-5.46, 1.12, 6.98], [-7.93, 6.41, 7.8], [-9.83, 6.36, 7.83], [-4.94, 2.88, 7.86], [-7.7, 2.9, 7.96], [-5.26, 6.38, 9.79], [-7.41, 6.29, 9.83], [-7.3, 2.87, 9.88], [-5.43, 2.75, 9.88], [-7.9, 1.3, 10.69], [-9.79, 1.21, 10.76], [-4.94, 4.52, 10.8], [-7.71, 4.48, 10.85], [-5.24, 1.23, 12.66], [-7.4, 1.18, 12.69], [-7.31, 4.5, 12.73], [-5.43, 4.39, 12.79], [-7.9, 2.95, 13.6], [-9.78, 2.85, 13.66], [-4.94, 6.16, 13.7], [-7.71, 6.12, 13.73], [-5.24, 2.85, 15.56], [-7.4, 2.81, 15.58], [-7.31, 6.12, 15.63], [-5.43, 6.02, 15.69], [-7.9, 4.58, 16.49], [-9.78, 4.47, 16.55], [-4.94, 1.0, 16.6], [-7.71, 0.96, 16.62], [-5.24, 4.48, 18.45], [-7.4, 4.44, 18.48], [-7.31, 0.96, 18.52], [-5.43, 0.86, 18.58], [-7.9, 6.2, 19.39], [-9.78, 6.1, 19.45], [-4.94, 2.63, 19.49], [-7.71, 2.59, 19.52], [-5.24, 6.11, 21.36], [-7.41, 6.08, 21.39], [-7.32, 2.61, 21.4], [-5.44, 2.52, 21.47], [-7.89, 1.08, 22.29], [-9.77, 0.93, 22.3], [-4.89, 4.28, 22.37], [-7.77, 4.21, 22.35], [-5.23, 1.04, 24.27], [-7.38, 1.08, 24.28], [-7.33, 4.3, 24.2], [-5.44, 4.17, 24.32], [-8.0, 2.88, 25.2], [-9.8, 2.52, 25.02], [-5.24, 5.93, 25.34], [-7.62, 5.96, 25.02], [-8.28, 6.49, 43.9], [-9.29, 4.44, 44.47], [-8.51, 3.39, 42.49], [-9.37, 1.16, 42.43], [-8.5, -0.0, 40.52], [-9.35, 4.53, 40.54], [-8.51, 3.4, 38.64], [-9.36, 1.15, 38.64], [-8.51, 0.01, 36.74], [-9.36, 4.55, 36.74], [-8.51, 3.4, 34.85], [-9.36, 1.15, 34.85], [-8.51, 0.01, 32.95], [-9.36, 4.55, 32.95], [-8.57, 3.46, 30.94], [-9.33, 1.16, 31.03], [-8.63, -0.04, 29.1], [-9.45, 4.52, 28.87], [-8.08, 3.14, 27.15], [-9.66, 1.3, 27.3], [-4.99, 1.96, 43.9], [-6.0, -0.08, 44.47], [-5.22, 5.65, 42.49], [-6.08, 3.42, 42.43], [-5.21, 2.26, 40.52], [-6.06, 0.0, 40.54], [-5.22, 5.66, 38.64], [-6.07, 3.42, 38.64], [-5.22, 2.27, 36.74], [-6.07, 0.02, 36.74], [-5.22, 5.66, 34.85], [-6.07, 3.42, 34.85], [-5.22, 2.27, 32.95], [-6.07, 0.02, 32.95], [-5.26, 5.66, 31.06], [-6.12, 3.41, 31.07], [-5.2, 2.15, 29.3], [-6.09, -0.04, 29.08], [-4.41, 5.26, 28.1], [-5.72, 3.32, 27.36], [-1.7, 4.22, 43.9], [-2.71, 2.18, 44.47], [-1.93, 1.13, 42.49], [-2.79, 5.68, 42.43], [-1.92, 4.52, 40.52], [-2.77, 2.27, 40.54], [-1.93, 1.14, 38.64], [-2.78, 5.68, 38.64], [-1.93, 4.53, 36.74], [-2.78, 2.28, 36.74], [-1.93, 1.14, 34.85], [-2.78, 5.68, 34.85], [-1.93, 4.53, 32.95], [-2.78, 2.28, 32.95], [-1.87, 1.1, 31.08], [-2.79, 5.7, 31.15], [-2.24, 4.52, 29.21], [-2.84, 2.23, 29.25], [-2.25, 1.69, 27.05], [-2.71, 6.08, 26.55]], "largest_force_eV_per_A": 0.037}, "notes_on_the_results": {"warnings": ["The joined cell has rearranged, moving an atom of Ga in GaP by 1.2 Å, and another search could end elsewhere."]}, "run_times": ["structure search with the learned potential PET-MAD and D3 (172 atoms): 329 s on 16 vCPUs (AMD EPYC).", "r²SCAN+rVV10 potentials and edges of a bulk crystal in our DFT code, 2 runs (2 to 8 atoms): 3 to 4 s each on 16 vCPUs (AMD EPYC).", "HSE06 band edges of a bulk crystal in our DFT code, 2 runs (2 to 8 atoms): 5 to 8 s each on 16 vCPUs (AMD EPYC, Intel Xeon).", "r²SCAN+rVV10 relaxation of a slab in our DFT code, 3 runs (60 to 172 atoms): 61 to 1,964 s each on 16 vCPUs (AMD EPYC, Intel Xeon).", "r²SCAN+rVV10 single point of a slab in our DFT code, 3 runs (60 to 172 atoms): 25 to 184 s each on 16 vCPUs (AMD EPYC, Intel Xeon)."]}